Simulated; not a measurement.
{"reaction": "WCl5 + Al(C2H5)3 → W(C2H5)Cl4 + Al(C2H5)2Cl", "what": "Exchange of ligands in the gas: Cl on W changes places with C2H5 on the Al of Al(C2H5)3.", "about": "One reaction of two uncharged molecules in the gas. The first is a precursor for atomic layer or chemical vapour deposition, a fragment of one or the product of its earlier exchanges, and the other a co-reactant, etchant, by-product or radical that it may meet. Such reactions run where doses overlap, and are only analogues of those on a surface. The reaction was listed by rule, so the same pair may react faster in another way, and its molecules may never have been made. Each is taken as a monomer, though some, such as BH3 and many of Al's, dimerise. Formulas show which atoms are joined, and no multiple bonds.", "method": {"program": "PySCF 2.15.1, in Gaussian basis sets with density fitting. Elements beyond Kr have scalar-relativistic core potentials, and lighter ones no relativity.", "search": "The learned potential OrbMol-v2 searched each molecule's shapes, conformers and spins. It sought the path from random guesses with the bonds half made, and by drawing the free molecules together, and followed each saddle down on both sides. Isomers of one complex are taken to interconvert freely.", "structures": "The lowest few forms of each molecule and the lowest path's saddles were relaxed in ωB97X-D3(BJ), in def2-TZVP with def2-SVP on C and H. So were that path's intermediates, and the reactants' complex and the deepest one where the potential binds them by over 34 kJ/mol, in one whole spin. That functional also gave the harmonic vibrations (by finite differences), the dipoles, the Mayer bond orders and the Hirshfeld charges, whose free atoms are spherical, spin-restricted Hartree–Fock ones.", "energies": "Single points on those structures in def2-TZVPD, with no counterpoise correction. ωB97M-V is the main method, and each molecule has the spin that is lowest in it. Open shells are unrestricted, and so is a singlet saddle, pair's complex or molecule with a partly filled d shell, where ωB97X-D3(BJ) finds that lower. Those states were tested for stability only in that functional, from which the others start. The d⁰ molecules of Cr, Ru and Os were tested too, unless a doubt says otherwise, but are taken as open shells only where all four functionals prefer that by 8 kJ/mol or more, since exact exchange favours it. Other singlet molecules are restricted and untested. r²SCAN has no exact exchange, and usually puts barriers too low. Spin–orbit coupling is left out, but for the levels of free O, OH and halogen atoms, which are from separate first-order PBE0 runs in our DFT code.", "CCSD(T)": "On restricted Hartree–Fock orbitals with a frozen core, in def2-TZVPP, plus MP2's change on going to def2-QZVPP. It isn't extrapolated to a complete basis. Transition metals' outer s and p shells, and the d shells of Ga to Br and In to I, are correlated in these valence bases with no counterpoise correction, which overbinds their saddles and complexes (by up to 26 kJ/mol, or 39%, in a few tests in MP2).", "thermal_terms": "Ideal gases at 1 bar, of rigid rotors with unscaled harmonic vibrations, each in one conformer. The entropy of modes under about 100 cm⁻¹ is damped by Grimme's formula. All the methods share these terms.", "rates": "Transition-state theory from the free reactants over each saddle, with Eckart's tunnelling. That is in series with their meeting, as hard spheres 5 Å across, and with the products' parting, by detailed balance with such a meeting (or for a single product, with its falling apart at kT/h). They're forward rates, in the limit of high pressure, with any complex in a steady state. An error of 10 kJ/mol changes one eightfold at 300 °C. The shared entropies' error can be tenfold too, and isn't in the spread."}, "known_errors": ["Against measurements on small molecules, ωB97M-V missed three of our five marks. Its reaction enthalpies are off by 7 kJ/mol on average (8%) in 27 cases with no transition metal, which passed, and by 20 (24%) in 14 with one, which missed. Its 16 rates of abstraction are off threefold on average, which passed. Its 12 other rates are off twentyfold, and their changes between like cases by 106%, which missed. The worst are its only two of transition metals: Ti(NMe2)4 with NH3 is ten million times too slow, for no known reason, and Fe(CO)4 with H2, which changes spin, 20,000 times too fast. Its 20 activation energies are off by 7 kJ/mol (42%), which missed. In that order CCSD(T), which lacks that Ti case, is off by 6%, 16%, elevenfold, eightfold and 21%. Four more cases have no calculated rate. Nearly all the rates are of silanes and germanes, and none is of Mo, W, Ru, Rh or Ir, nor of an exchange between centres, a silylation, an addition to an oxo or a transfer of O.", "In 47 random cases with a rate, most of them small, a separate search from other random starts gave one over ten times higher in 1 (2%), by 300,000 times, and over ten times lower in 2.", "DFT refines only the potential's lowest saddle for a stage, unless that fails. "], "molecules": {"WCl5": {"spin": "doublet", "reacting_bonds": ["W–Cl 2.30 Å, order 1.10"], "charges_e": ["W +0.51"], "dipole_D": 0.77, "symmetry_number": 6}, "Al(C2H5)3": {"spin": "singlet", "reacting_bonds": ["Al–C 1.96 Å, order 1.03"], "charges_e": ["Al +0.57"], "dipole_D": 0.0, "symmetry_number": 3}, "W(C2H5)Cl4": {"spin": "doublet", "reacting_bonds": ["W–C 2.08 Å, order 1.05"], "charges_e": ["W +0.52"], "dipole_D": 2.34, "symmetry_number": 1}, "Al(C2H5)2Cl": {"spin": "singlet", "reacting_bonds": ["Al–Cl 2.11 Å, order 1.14"], "charges_e": ["Al +0.56"], "dipole_D": 2.16, "symmetry_number": 2}}, "reaction_enthalpy_at_298_K_kJ_mol": {"ωB97M-V": -101.6, "PW6B95-D3(BJ)": -96.1, "PBE0-D3(BJ)": -95.9, "r²SCAN-D4": -94.3, "CCSD(T)": -103.2, "range": "8.9 kJ/mol, 9% of their mean size", "signs": "agree"}, "of_which_zero_point_kJ_mol": 4.6, "reaction_entropy_at_298_K_J_mol_K": 7.7, "ωB97M-V_reaction_free_energy_at_1_bar_kJ_mol": {"100 °C": -104.9, "200 °C": -106.4, "300 °C": -107.9, "400 °C": -109.5}, "paths": [{"whole_spin": "doublet", "tries": 192, "path": "The lowest that one search found. A lower one may exist.", "another_search": "Those tries were in two searches, of which the other gave a path that DFT didn't confirm whole.", "stages": [{"no_barrier": "On the potential the free reactants can fall together into the products' complex with no barrier. ωB97X-D3(BJ) single points at 25 places on that approach, from +5 to -127 kJ/mol over those molecules in their lowest spins, show none over 4 kJ/mol, though one between two of them wouldn't show, and that functional and basis tend to bind more than ωB97M-V does."}], "lowest_complexes_found": [{"what": "the products' complex", "enthalpy_over_the_free_reactants_at_298_K_kJ_mol": {"ωB97M-V": -177.7, "PW6B95-D3(BJ)": -178.3, "PBE0-D3(BJ)": -172.3, "r²SCAN-D4": -163.3, "range": "15.0 kJ/mol, 9% of their mean size", "signs": "agree"}, "entropy_at_298_K_J_mol_K": -195.0, "parting": ["W–Cl 2.55 Å, order 0.52", "Al–C 3.52 Å, order 0.00"], "forming": ["W–C 2.11 Å, order 1.12", "Al–Cl 2.27 Å, order 0.66"], "other_bonds_between_the_two": ["W–H 2.34 Å, order 0.13", "Cl–Al 2.31 Å, order 0.60"], "charge_on_the_first_reactants_atoms_e": 0.0, "spin_on_them": 1.01}, {"what": "the reactants' complex", "enthalpy_over_the_free_reactants_at_298_K_kJ_mol": {"ωB97M-V": -38.7, "PW6B95-D3(BJ)": -45.6, "PBE0-D3(BJ)": -42.5, "r²SCAN-D4": -41.7, "range": "6.9 kJ/mol, 16% of their mean size", "signs": "agree"}, "entropy_at_298_K_J_mol_K": -189.9, "parting": ["W–Cl 2.38 Å, order 0.80", "Al–C 1.98 Å, order 0.96"], "forming": ["W–C 3.68 Å, order 0.03", "Al–Cl 2.48 Å, order 0.34"], "other_bonds_between_the_two": ["W–C 3.18 Å, order 0.13", "W–H 2.17 Å, order 0.13"], "charge_on_the_first_reactants_atoms_e": 0.22, "spin_on_them": 0.98}]}], "rates": {"no_saddle": "The methods enter only by the reaction's free energy, so their agreement says nothing of the rate's error.", "°C": [100, 200, 300, 400], "log10_rate_constant_cm3_per_molecule_and_s": {"hard spheres": [-9.6, -9.6, -9.5, -9.5]}, "ωB97M-V_log10_chance_per_collision": [0.0, 0.0, 0.0, 0.0], "ωB97M-V_limited_at_300_°C_by": "the reactants' meeting, so this is only a ceiling, and the need to line up can make the real rate far lower"}, "doubts": ["An open 5d shell has strong spin–orbit coupling, which is left out, and can move these energies by tens of kJ/mol."], "run_times": ["search over shapes, conformers and spins, with the learned potential OrbMol-v2, 4 runs (6 to 22 atoms): 28 to 98 s each on 4 vCPUs (AMD EPYC).", "ωB97X-D3(BJ) relaxations and vibrations, and single points in four functionals, in PySCF (6 atoms): 1,793 s on 16 vCPUs (AMD EPYC).", "ωB97X-D3(BJ) relaxations and vibrations, and single points in four functionals, in PySCF, 3 runs (12 to 22 atoms): 462 to 1,223 s each on 8 vCPUs (AMD EPYC).", "search for a reaction's path, with the learned potential OrbMol-v2, 2 runs (28 atoms): 1,132 to 1,159 s each on 16 vCPUs (AMD EPYC, Intel Xeon).", "a saddle search in PySCF, with no result as it passed its time limit: 60,004 s on 16 vCPUs (Intel Xeon).", "ωB97X-D3(BJ) saddle search and vibrations, and single points in four functionals, in PySCF (28 atoms): 44,983 s on 32 vCPUs (AMD EPYC).", "ωB97X-D3(BJ) relaxation of a complex, its vibrations, and single points in four functionals, in PySCF, 4 runs (28 atoms): 12,186 to 15,586 s each on 16 vCPUs (AMD EPYC).", "ωB97X-D3(BJ) single points along a path, in PySCF (28 atoms): 8,349 s on 16 vCPUs (AMD EPYC).", "CCSD(T) in a triple-zeta basis, and MP2 in that and a quadruple-zeta one, in PySCF, 2 runs (6 to 16 atoms): 795 to 5,439 s each on 16 vCPUs (AMD EPYC).", "CCSD(T) in a triple-zeta basis, and MP2 in that and a quadruple-zeta one, in PySCF, 2 runs (12 to 22 atoms): 1,993 to 12,731 s each on 32 vCPUs (AMD EPYC)."]}